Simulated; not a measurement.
{"material": "I4/mmm NbPd₃(001) on Pbca PdS₂(001)", "family": "metals on semiconductors and insulators", "design": {"substrate": "PdS2", "film": "NbPd3", "fit": 1}, "method": "One abrupt interface between two stoichiometric slabs in vacuum, at 0 K, with the film strained to the substrate. Indices are on the axes of each space group's standard setting. Each crystal was relaxed beforehand in r²SCAN+rVV10 in VASP. The learned potential PET-MAD ranked its faces and endings, and with D3 chose the arrangement, and but for magnetic metals and some other magnets set the film's thinning and inner displacements and each slab's far face, which DFT holds as they are. r²SCAN+rVV10 in our DFT code (PAW, 480 eV, dipole correction) relaxed up to 6 Å on each side of the interface, and the same atoms of each slab alone, for up to three pairs of endings. The values are those of the pair with the highest work of separation less the cost of its two cuts, which is the potential's less what the bare slabs gain in DFT. Band edges are those of the unstrained bulk crystals in HSE06, plus any spin–orbit shift from r²SCAN in VASP, lined up by the atoms' potentials in each slab's middle, and followed to the interface along any field there.", "check_against_measurements": {"summary": "The barriers were compared with published measurements on 249 pairs, whatever face was measured and with a pair's two barriers related by its measured gap, and were 0.45 eV off for electrons and 0.53 for holes (root mean square), with the largest misses on wide gaps. Their differences between two substrates under one metal beat predicting none, though for electrons only narrowly without the gaps of over 5 eV, but those between two metals on one substrate didn't: they were 0.44 eV off against 0.38, though 70% of those measured at 0.2 eV or more had the right sign. The works were compared with those of 62 pairs, mostly from liquid drops on ceramics or glass and then raised by 28% (the median by which the solid metals' calculated surface energies exceed their liquids' measured surface tensions), and were 0.76 J/m² too high on average, most of all on nitrides, SiC and diamond, and their differences were worse than predicting none (1.04 against 0.54 J/m²). The dipole is unchecked. Where two metals' barriers were calculated to differ by 0.65 eV or more, the measured difference was typically a third of that, so a ranking of metals is the calculation's, and may not hold in real contacts. The 25 electron barriers that were calculated at 0.6 eV or less, with 1.5 eV or more for holes, were 0.5 eV too low on average. About a fifth of the library was added after this comparison: most of its magnets, ordered alloys and semimetals, every crystal of over 24 atoms, and those with Pr, Nd or a noble gas. Eleven electron barriers with those metals, seven of them Cr's, were then 0.77 eV off, or 0.43 without Cr on BN, which was 2.2 eV too low. Three more were stopped unfinished.", "properties": {"electron barrier": {"bar": "missed, with an error in a change of substrate of 0.63 eV, against a bar of 0.40 and 1.31 for predicting no change", "least_change_taken_as_resolved": "0.65 eV"}, "hole barrier": {"bar": "missed, with an error in a change of substrate of 0.80 eV, against a bar of 0.40 and 1.71 for predicting no change", "least_change_taken_as_resolved": "0.8 eV"}}, "failed": {"a barrier's change between two metals on one substrate": "an error of 0.44 eV, against a bar of 0.40 and 0.38 for predicting no change", "work of separation": "an error in a change of 1.04 J/m², against a bar of 0.45 and 0.54 for predicting no change"}}, "known_limit": "Against measurements of liquid metals on crystals with a gap, this method's works of separation did worse than predicting no change. They are those of ideal, clean faces, and can be many times the measured ones, above all on diamond, SiC and nitrides.", "warnings": ["Nothing tests how far the two crystals would react in time, or whether this interface could be grown. Other faces, endings or oxygen contents can give very different values."], "caution": "Some of these results are doubtful; see the notes after them.", "substrate": {"formula": "PdS2", "space_group": "Pbca", "lattice_lengths_A": [5.48, 5.559, 7.543], "face": "(001)", "cells_in_the_ending": 1, "outer_planes_before_relaxing": "S₂, Pd₂ at 0.6 Å, S₂ at 1.2 Å", "on_the_relaxed_bare_face": "each element's outermost atom lies at a depth of 0.0 Å for S and 0.7 Å for Pd", "hse06_gap_eV": 0.91, "r2scan_rvv10_gap_without_spin_orbit_coupling_eV": 0.12, "spin_orbit_coupling_included": true, "bare_ionisation_energy_eV": 5.36, "bare_electron_affinity_eV": 4.45}, "film": {"formula": "NbPd3", "space_group": "I4/mmm", "lattice_lengths_A": [3.896, 3.896, 7.995], "face": "(001)", "cells_in_the_ending": 1, "outer_planes_before_relaxing": "NbPd, Pd₂ at 2.0 Å", "on_the_relaxed_bare_face": "each element's outermost atom lies at a depth of 0.0 Å for Pd and 0.0 Å for Nb", "note": "The lattice lengths are the unstrained crystal's, and the bare levels the strained film's.", "bare_work_function_eV": 4.77}, "fit": "2 cells of NbPd₃(001) on 1 of PdS₂(001), with [1-10] along [100], in 30.5 Å² and 60 atoms; the film is strained by +0.9% and −0.5% in the plane and +0.0% along its normal", "values": {"electron_barrier_eV": 0.26, "hole_barrier_eV": 0.64, "work_of_separation_J_per_m2": 2.38, "shortest_distance_across_A": 2.42, "interface_dipole_eV": 0.06}, "standard_errors": {"electron_barrier_eV": 0.2, "hole_barrier_eV": 0.2, "interface_dipole_eV": 0.2}, "definitions": {"electron_barrier_eV": "The substrate's conduction edge less the Fermi level.", "hole_barrier_eV": "The Fermi level less the substrate's valence edge.", "work_of_separation_J_per_m2": "The energy to part the interface into two relaxed slabs, with the film still strained.", "shortest_distance_across_A": "The shortest distance between an atom of the substrate and one of the film.", "interface_dipole_eV": "How far joining raises the film's levels against the substrate's, from where a common vacuum level puts them.", "standard_errors": "Rough allowances for tied endings, a field in a slab, charge in r²SCAN's bands or a semimetal's gap on the k-mesh. They aren't statistical, and leave out the method's own error."}, "search": ["the learned potential PET-MAD, with D3's dispersion, relaxed 32 placings of 2 pairs of endings, and has a work of separation of 2.61 J/m² for this one", "PdS₂ ends, before relaxing and in one cell of its face, in S₂, Pd₂ at 0.6 Å, S₂ at 1.2 Å", "NbPd₃ ends, before relaxing and in one cell of its face, in NbPd, Pd₂ at 2.0 Å"], "other_endings": ["in the same DFT with NbPd₃ ending in Pd₂, NbPd at 2.0 Å, which ranks 0.94 J/m² behind: electron barrier 0.28 eV, hole barrier 0.62 eV, dipole −0.36 eV and work of separation 1.44 J/m², with a bare work function of 4.38 eV for NbPd₃ and Pd–S nearest across (its joined cell's furthest atom, of S, moved 0.18 Å; less sure, for charge in r²SCAN's own bands)"], "bonding": "shortest distance across 2.42 Å (Pd–S, the film's atom first); contacts within 1.17 times their covalent radii and 0.7 Å of both atoms' shortest: Pd–S 6.6 per nm² at 2.42–2.45 Å, Nb–S 13.1 per nm² at 2.43–2.57 Å, Pd–Pd 6.6 per nm² at 2.77–2.78 Å", "structure": {"cell_A": [[5.48, 0.0, 0.0], [0.0, 5.559, 0.0], [0.0, 0.0, 44.8]], "symbols": "S S Pd Pd S S S S Pd Pd S S S S Pd Pd S S S S Pd Pd S S S S Pd Pd S S S S Pd Pd S S Pd Pd Nb Pd Pd Pd Nb Pd Pd Pd Nb Pd Pd Pd Nb Pd Pd Pd Nb Pd Pd Pd Nb Pd", "substrate_atoms": 36, "positions_from_the_learned_potential_A": [[4.91, 4.93, 6.58], [3.31, 2.15, 6.58], [2.75, 5.54, 7.23], [5.47, 2.76, 7.23], [0.58, 0.6, 7.82], [2.16, 3.38, 7.82], [3.32, 0.61, 10.33], [4.9, 3.39, 10.33], [0.0, 0.0, 10.93], [2.74, 2.78, 10.93], [2.17, 4.95, 11.55], [0.57, 2.17, 11.55], [4.91, 4.95, 14.09], [3.31, 2.17, 14.09], [2.74, 0.0, 14.7], [0.0, 2.78, 14.7], [0.57, 0.61, 15.32], [2.17, 3.39, 15.32], [3.31, 0.61, 17.86], [4.91, 3.39, 17.86], [0.0, 0.0, 18.48], [2.74, 2.78, 18.48], [2.17, 4.95, 19.09], [0.57, 2.17, 19.09], [4.91, 4.95, 21.63], [3.31, 2.17, 21.63], [2.75, 5.56, 22.24], [5.47, 2.78, 22.25], [0.59, 0.6, 22.86], [2.16, 3.4, 22.85], [3.22, 0.65, 25.47], [4.76, 3.41, 24.98], [5.38, 5.5, 25.73], [2.61, 2.84, 25.65], [1.69, 4.58, 27.06], [0.45, 2.12, 26.23], [4.48, 1.84, 38.22], [1.74, 1.84, 38.22], [0.37, 3.23, 36.37], [0.37, 0.45, 36.35], [1.74, 1.84, 34.35], [4.48, 1.84, 34.35], [0.38, 0.44, 32.35], [0.38, 3.23, 32.34], [4.46, 1.82, 30.44], [1.76, 1.84, 30.36], [0.32, 3.15, 28.49], [0.34, 0.47, 28.45], [1.74, 4.62, 38.22], [4.48, 4.62, 38.22], [3.11, 0.45, 36.37], [3.11, 3.23, 36.35], [4.48, 4.62, 34.35], [1.74, 4.62, 34.35], [3.1, 3.24, 32.36], [3.1, 0.45, 32.38], [1.76, 4.63, 30.39], [4.47, 4.63, 30.39], [3.25, 0.64, 27.96], [3.21, 3.24, 28.39]], "relaxed_positions_A": [[4.91, 4.93, 6.58], [3.31, 2.15, 6.58], [2.75, 5.54, 7.23], [5.47, 2.76, 7.23], [0.58, 0.6, 7.82], [2.16, 3.38, 7.82], [3.32, 0.61, 10.33], [4.9, 3.39, 10.33], [0.0, 0.0, 10.93], [2.74, 2.78, 10.93], [2.17, 4.95, 11.55], [0.57, 2.17, 11.55], [4.91, 4.95, 14.09], [3.31, 2.17, 14.09], [2.74, 0.0, 14.7], [0.0, 2.78, 14.7], [0.57, 0.61, 15.32], [2.17, 3.39, 15.32], [3.31, 0.61, 17.86], [4.91, 3.39, 17.86], [0.0, 0.0, 18.48], [2.74, 2.78, 18.48], [2.17, 4.95, 19.09], [0.57, 2.17, 19.09], [4.91, 4.95, 21.63], [3.31, 2.17, 21.63], [2.74, 5.56, 22.23], [5.47, 2.78, 22.28], [0.58, 0.6, 22.87], [2.17, 3.4, 22.86], [3.23, 0.68, 25.58], [4.79, 3.48, 24.94], [5.39, 5.53, 25.75], [2.66, 2.89, 25.68], [1.68, 4.59, 27.08], [0.49, 2.18, 26.13], [4.48, 1.84, 38.21], [1.74, 1.84, 38.21], [0.37, 3.23, 36.37], [0.37, 0.45, 36.35], [1.74, 1.84, 34.34], [4.48, 1.84, 34.34], [0.38, 0.43, 32.36], [0.37, 3.23, 32.34], [4.45, 1.81, 30.45], [1.74, 1.83, 30.38], [0.32, 3.12, 28.48], [0.32, 0.49, 28.45], [1.74, 4.62, 38.21], [4.48, 4.62, 38.21], [3.11, 0.45, 36.37], [3.11, 3.23, 36.35], [4.48, 4.62, 34.34], [1.74, 4.61, 34.34], [3.09, 3.24, 32.37], [3.1, 0.44, 32.38], [1.75, 4.62, 30.36], [4.46, 4.62, 30.38], [3.23, 0.58, 28.14], [3.21, 3.19, 28.38]], "largest_force_eV_per_A": 0.065}, "notes_on_the_results": {"warnings": ["The Fermi level has reached r²SCAN's own conduction band, whose carriers hold it back, so the barriers are less sure. The edges are read just behind the relaxed atoms."]}, "run_times": ["structure search with the learned potential PET-MAD and D3 (60 atoms): 99 s on 16 vCPUs (Intel Xeon).", "r²SCAN+rVV10 potentials and edges of a bulk crystal in our DFT code (12 atoms): 5 s on 16 vCPUs (AMD EPYC).", "HSE06 band edges of a bulk crystal in our DFT code (12 atoms): 8 s on 16 vCPUs (AMD EPYC).", "r²SCAN+rVV10 relaxation of a slab in our DFT code, 5 runs (24 to 60 atoms): 20 to 222 s each on 16 vCPUs (AMD EPYC).", "r²SCAN+rVV10 single point of a slab in our DFT code, 5 runs (24 to 60 atoms): 22 to 118 s each on 16 vCPUs (AMD EPYC)."]}